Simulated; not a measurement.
{"material": "P-3m1 TiS₂(0001) on C2/c BeP₂(11-1)", "family": "junctions of semiconductors and insulators", "design": {"substrate": "BeP2", "film": "TiS2", "fit": 1}, "method": "One abrupt interface between two stoichiometric slabs in vacuum, at 0 K, with the film strained to the substrate. Indices are on the axes of each space group's standard setting. Each crystal was relaxed beforehand in r²SCAN+rVV10 in VASP. The learned potential PET-MAD ranked its faces and endings, and with D3 chose the arrangement, and but for magnetic metals and some other magnets set the film's thinning and inner displacements and each slab's far face, which DFT holds as they are. r²SCAN+rVV10 in our DFT code (PAW, 480 eV, dipole correction) relaxed up to 6 Å on each side of the interface, and the same atoms of each slab alone, for up to three pairs of endings. The values are those of the pair with the highest work of separation less the cost of its two cuts, which is the potential's less what the bare slabs gain in DFT. Band edges are those of the unstrained bulk crystals in HSE06, plus any spin–orbit shift from r²SCAN in VASP, lined up by the atoms' potentials in each slab's middle, and followed to the interface along any field there.", "check_against_measurements": {"summary": "The valence offsets were compared with published measurements on 103 pairs, whatever face was measured, and the conduction offsets on 40, many of them derived from measured gaps. They were 0.91 and 0.93 eV off (root mean square). Half of the valence offsets were within 0.38 eV, but 19 missed by over 1 eV, and the worst by 3.9 eV. Sorted afterwards, those with a face that is said to be made neutral by a partly filled plane, or with a warning of a field, did no better than predicting no change, and those with a gap of over 6 eV were about 1.2 eV off. The work and the dipole are unchecked. About a fifth of the library was added after this comparison: most of its magnets, ordered alloys and semimetals, every crystal of over 24 atoms, and those with Pr, Nd or a noble gas.", "properties": {"valence offset": {"bar": "missed, with a mean error in a change of 0.92 eV, against a bar of 0.35 and 1.76 for predicting no change", "least_change_taken_as_resolved": "0.95 eV"}, "conduction offset": {"bar": "missed, with a mean error in a change of 0.70 eV, against a bar of 0.35 and 1.42 for predicting no change", "least_change_taken_as_resolved": "0.95 eV"}}}, "warnings": ["Nothing tests how far the two crystals would react in time, or whether this interface could be grown. Other faces, endings or oxygen contents can give very different values."], "caution": "Some of these results are doubtful; see the notes after them.", "substrate": {"formula": "BeP2", "space_group": "C2/c", "lattice_lengths_A": [10.013, 10.014, 7.905], "face": "(11-1)", "cells_in_the_ending": 1, "outer_planes_before_relaxing": "Be₃P₃, BeP₅ at 0.8 Å, BeP₅ at 2.9 Å", "on_the_relaxed_bare_face": "each element's outermost atom lies at a depth of 0.0 Å for P and 0.6 Å for Be", "hse06_gap_eV": 1.55, "r2scan_rvv10_gap_without_spin_orbit_coupling_eV": 1.04, "spin_orbit_coupling_included": false, "bare_ionisation_energy_eV": 5.45, "bare_electron_affinity_eV": 3.91}, "film": {"formula": "TiS2", "space_group": "P-3m1", "lattice_lengths_A": [3.412, 3.412, 5.724], "face": "(0001)", "cells_in_the_ending": 1, "outer_planes_before_relaxing": "S, Ti at 1.4 Å, S at 2.8 Å", "on_the_relaxed_bare_face": "each element's outermost atom lies at a depth of 0.0 Å for S and 1.3 Å for Ti", "note": "The lattice lengths are the unstrained crystal's, and the bare levels the strained film's.", "hse06_gap_eV": 0.61, "r2scan_rvv10_gap_without_spin_orbit_coupling_eV": 0.12, "spin_orbit_coupling_included": false, "bare_ionisation_energy_eV": 6.42, "bare_electron_affinity_eV": 5.8}, "fit": "6 cells of TiS₂(0001) on 1 of BeP₂(11-1), with [11-20] along [1-10], in 65.1 Å² and 168 atoms; the film is strained by +3.8% and +3.7% in the plane and −2.4% along its normal", "values": {"valence_offset_eV": 0.7, "conduction_offset_eV": -0.23, "work_of_separation_J_per_m2": 0.74, "shortest_distance_across_A": 2.07, "interface_dipole_eV": 1.66, "alignment": "straddling (type I), with the lower conduction edge in TiS₂ and the higher valence edge in TiS₂"}, "standard_errors": {}, "definitions": {"valence_offset_eV": "The film's valence edge less the substrate's.", "conduction_offset_eV": "The film's conduction edge less the substrate's.", "work_of_separation_J_per_m2": "The energy to part the interface into two relaxed slabs, with the film still strained.", "shortest_distance_across_A": "The shortest distance between an atom of the substrate and one of the film.", "interface_dipole_eV": "How far joining raises the film's levels against the substrate's, from where a common vacuum level puts them."}, "search": ["the learned potential PET-MAD, with D3's dispersion, relaxed 32 placings, and has a work of separation of 0.96 J/m² for this one", "BeP₂ ends, before relaxing and in one cell of its face, in Be₃P₃, BeP₅ at 0.8 Å, BeP₅ at 2.9 Å", "TiS₂ ends, before relaxing and in one cell of its face, in S, Ti at 1.4 Å, S at 2.8 Å"], "other_endings": [], "bonding": "shortest distance across 2.07 Å (S–Be, the film's atom first); contacts within 1.17 times their covalent radii and 0.7 Å of both atoms' shortest: S–Be 4.6 per nm² at 2.07–2.10 Å, S–P 3.1 per nm² at 2.13–2.45 Å", "structure": {"cell_A": [[7.081, 0.0, 0.0], [1.766, 9.193, 0.0], [0.0, 0.0, 56.0]], "symbols": "P Be P P Be Be P P P P P Be Be P P P P P Be Be P P Be P P Be P P Be Be P P P P P Be Be P P P P P Be Be P P Be P P Be P P Be Be P P P P P Be Be P P P P P Be Be P P Be P P Be P P Be Be P P P P P Be Be P P P P P Be Be P P Be P S Ti S S Ti S S Ti S S Ti S S Ti S S Ti S S Ti S S Ti S S Ti S S Ti S S Ti S S Ti S S Ti S S Ti S S Ti S S Ti S S Ti S S Ti S S Ti S S Ti S S Ti S S Ti S S Ti S S Ti S", "substrate_atoms": 96, "positions_from_the_learned_potential_A": [[7.11, 7.1, 6.62], [5.29, 4.13, 7.21], [3.47, 7.07, 6.61], [1.74, 4.03, 6.61], [3.5, 0.93, 7.3], [7.07, 0.93, 7.3], [3.48, 3.04, 7.51], [7.1, 3.03, 7.52], [7.05, 9.08, 7.53], [5.29, 6.18, 7.44], [3.51, 9.05, 7.51], [1.75, 6.04, 7.48], [5.3, 6.11, 9.61], [3.5, 3.06, 9.74], [1.75, 6.08, 9.63], [7.1, 3.02, 9.75], [7.09, 9.17, 9.77], [3.51, 9.16, 9.76], [5.28, 2.08, 10.38], [1.78, 2.05, 10.42], [5.31, 8.08, 10.44], [3.56, 5.12, 10.46], [1.76, 8.05, 10.46], [7.04, 5.1, 10.46], [5.34, 2.02, 12.57], [5.31, 8.22, 12.58], [1.73, 2.01, 12.58], [1.75, 8.18, 12.6], [3.51, 5.04, 12.64], [7.09, 5.03, 12.65], [3.56, 7.13, 13.29], [7.04, 7.11, 13.3], [5.29, 4.09, 13.32], [3.54, 1.02, 13.33], [1.77, 4.06, 13.34], [7.07, 0.97, 13.37], [3.54, 1.04, 15.44], [3.52, 7.14, 15.48], [7.07, 0.99, 15.49], [7.09, 7.11, 15.5], [5.34, 4.09, 15.52], [1.73, 4.07, 15.53], [5.28, 6.17, 16.17], [1.78, 6.16, 16.18], [3.54, 3.02, 16.22], [1.8, 0.0, 16.24], [7.07, 2.98, 16.24], [7.04, 9.18, 16.25], [5.34, 6.12, 18.35], [3.54, 3.13, 18.35], [1.73, 6.1, 18.36], [7.07, 3.08, 18.38], [3.51, 9.14, 18.41], [7.09, 9.12, 18.43], [1.79, 2.03, 19.06], [5.27, 2.01, 19.08], [5.29, 8.19, 19.09], [3.54, 5.11, 19.11], [1.78, 8.16, 19.11], [7.07, 5.07, 19.15], [3.54, 5.13, 21.22], [1.75, 2.04, 21.26], [7.07, 5.09, 21.26], [5.32, 2.01, 21.28], [5.34, 8.18, 21.3], [1.74, 8.17, 21.31], [3.52, 1.07, 21.94], [7.1, 1.06, 21.96], [3.54, 7.11, 21.99], [1.8, 4.1, 22.02], [7.07, 7.07, 22.02], [5.27, 4.08, 22.03], [3.58, 1.04, 24.13], [3.54, 7.24, 24.13], [7.05, 1.02, 24.13], [7.07, 7.2, 24.16], [1.75, 4.06, 24.18], [5.33, 4.02, 24.2], [1.8, 6.14, 24.84], [5.28, 6.1, 24.81], [3.52, 3.11, 24.88], [1.77, 0.03, 24.9], [7.11, 3.08, 24.89], [7.08, 9.19, 24.91], [1.78, 0.04, 27.01], [1.74, 6.1, 27.05], [5.31, 0.03, 27.04], [5.34, 6.07, 27.01], [3.6, 3.12, 27.08], [7.03, 3.09, 27.09], [3.53, 5.19, 27.74], [7.09, 5.15, 27.77], [1.78, 2.03, 27.76], [1.8, 8.2, 27.75], [5.31, 2.02, 27.83], [5.28, 8.16, 27.65], [7.11, 3.12, 49.39], [5.34, 4.15, 48.04], [5.34, 2.1, 46.69], [7.1, 3.11, 43.79], [5.33, 4.14, 42.44], [5.33, 2.09, 41.09], [7.1, 3.11, 38.2], [5.33, 4.14, 36.85], [5.33, 2.09, 35.5], [7.11, 3.13, 32.56], [5.28, 4.09, 31.32], [5.3, 2.07, 29.87], [5.34, 0.05, 49.39], [3.57, 1.08, 48.04], [5.34, 8.22, 46.69], [5.34, 0.05, 43.79], [3.56, 1.07, 42.44], [5.33, 8.22, 41.09], [5.34, 0.05, 38.2], [3.56, 1.07, 36.85], [5.33, 8.22, 35.5], [5.36, 0.05, 32.65], [3.62, 0.93, 31.32], [5.34, 8.18, 29.9], [5.34, 6.18, 49.39], [3.57, 7.21, 48.04], [3.57, 5.16, 46.69], [5.33, 6.18, 43.79], [3.56, 7.2, 42.44], [3.56, 5.16, 41.09], [5.33, 6.18, 38.2], [3.56, 7.2, 36.85], [3.56, 5.16, 35.5], [5.32, 6.12, 32.66], [3.67, 7.18, 31.32], [3.57, 5.18, 29.82], [3.57, 3.12, 49.39], [1.8, 4.15, 48.04], [1.8, 2.1, 46.69], [3.56, 3.11, 43.79], [1.79, 4.14, 42.44], [1.79, 2.09, 41.09], [3.56, 3.11, 38.2], [1.79, 4.14, 36.85], [1.79, 2.09, 35.5], [3.5, 3.09, 32.53], [1.79, 4.32, 31.32], [1.8, 2.15, 29.89], [1.8, 0.05, 49.39], [7.11, 1.08, 48.04], [1.8, 8.22, 46.69], [1.79, 0.05, 43.79], [7.11, 1.07, 42.44], [1.79, 8.22, 41.09], [1.79, 0.05, 38.2], [7.11, 1.07, 36.85], [1.79, 8.22, 35.5], [1.75, 0.07, 32.55], [7.02, 1.1, 31.32], [1.76, 8.18, 29.91], [1.8, 6.18, 49.39], [7.11, 7.21, 48.04], [7.11, 5.16, 46.69], [1.79, 6.18, 43.79], [7.1, 7.2, 42.44], [7.1, 5.16, 41.09], [1.79, 6.18, 38.2], [7.1, 7.2, 36.85], [7.1, 5.16, 35.5], [1.79, 6.23, 32.61], [6.98, 7.16, 31.32], [7.06, 5.16, 29.84]], "relaxed_positions_A": [[7.11, 7.1, 6.62], [5.29, 4.13, 7.21], [3.47, 7.07, 6.61], [1.74, 4.03, 6.61], [3.5, 0.93, 7.3], [7.07, 0.93, 7.3], [3.48, 3.04, 7.51], [7.1, 3.03, 7.52], [7.05, 9.08, 7.53], [5.29, 6.18, 7.44], [3.51, 9.05, 7.51], [1.75, 6.04, 7.48], [5.3, 6.11, 9.61], [3.5, 3.06, 9.74], [1.75, 6.08, 9.63], [7.1, 3.02, 9.75], [7.09, 9.17, 9.77], [3.51, 9.16, 9.76], [5.28, 2.08, 10.38], [1.78, 2.05, 10.42], [5.31, 8.08, 10.44], [3.56, 5.12, 10.46], [1.76, 8.05, 10.46], [7.04, 5.1, 10.46], [5.34, 2.02, 12.57], [5.31, 8.22, 12.58], [1.73, 2.01, 12.58], [1.75, 8.18, 12.6], [3.51, 5.04, 12.64], [7.09, 5.03, 12.65], [3.56, 7.13, 13.29], [7.04, 7.11, 13.3], [5.29, 4.09, 13.32], [3.54, 1.02, 13.33], [1.77, 4.06, 13.34], [7.07, 0.97, 13.37], [3.54, 1.04, 15.44], [3.52, 7.14, 15.48], [7.07, 0.99, 15.49], [7.09, 7.11, 15.5], [5.34, 4.09, 15.52], [1.73, 4.07, 15.53], [5.28, 6.17, 16.17], [1.78, 6.16, 16.18], [3.54, 3.02, 16.22], [1.8, 0.0, 16.24], [7.07, 2.98, 16.24], [7.04, 9.18, 16.25], [5.34, 6.12, 18.35], [3.54, 3.13, 18.35], [1.73, 6.1, 18.36], [7.07, 3.08, 18.38], [3.51, 9.14, 18.41], [7.09, 9.12, 18.43], [1.79, 2.03, 19.06], [5.27, 2.01, 19.08], [5.29, 8.19, 19.09], [3.54, 5.11, 19.11], [1.78, 8.16, 19.11], [7.07, 5.07, 19.15], [3.54, 5.13, 21.22], [1.75, 2.04, 21.26], [7.07, 5.09, 21.26], [5.32, 2.01, 21.28], [5.34, 8.18, 21.3], [1.74, 8.17, 21.31], [3.52, 1.07, 21.94], [7.1, 1.06, 21.96], [3.54, 7.11, 21.99], [1.8, 4.1, 22.02], [7.07, 7.07, 22.02], [5.27, 4.08, 22.03], [3.58, 1.02, 24.12], [3.54, 7.22, 24.13], [7.04, 1.0, 24.13], [7.07, 7.16, 24.16], [1.75, 4.02, 24.18], [5.33, 4.01, 24.2], [1.8, 6.08, 24.81], [5.27, 6.07, 24.81], [3.52, 3.08, 24.9], [1.78, 0.03, 24.89], [7.1, 3.05, 24.91], [7.07, 9.16, 24.91], [1.78, 0.02, 27.0], [1.75, 6.1, 27.01], [5.31, 0.01, 27.02], [5.32, 6.08, 27.02], [3.6, 3.09, 27.12], [7.02, 3.08, 27.13], [3.52, 5.18, 27.8], [7.09, 5.16, 27.8], [1.77, 2.0, 27.79], [1.8, 8.16, 27.65], [5.3, 1.96, 27.91], [5.27, 8.14, 27.66], [7.08, 3.18, 49.55], [5.32, 4.21, 48.2], [5.32, 2.15, 46.85], [7.08, 3.17, 43.95], [5.31, 4.19, 42.6], [5.31, 2.15, 41.25], [7.08, 3.17, 38.36], [5.31, 4.19, 37.01], [5.31, 2.15, 35.66], [7.11, 3.17, 32.58], [5.3, 4.19, 31.4], [5.3, 2.08, 29.97], [5.31, 0.11, 49.55], [3.55, 1.14, 48.2], [5.31, 8.28, 46.85], [5.31, 0.11, 43.95], [3.54, 1.13, 42.6], [5.31, 8.28, 41.25], [5.31, 0.11, 38.36], [3.54, 1.13, 37.01], [5.31, 8.28, 35.66], [5.31, 0.1, 32.86], [3.61, 0.93, 31.43], [5.32, 8.19, 30.11], [5.31, 6.24, 49.55], [3.55, 7.27, 48.2], [3.54, 5.22, 46.85], [5.31, 6.24, 43.95], [3.54, 7.26, 42.6], [3.54, 5.21, 41.25], [5.31, 6.24, 38.36], [3.54, 7.26, 37.01], [3.54, 5.21, 35.66], [5.29, 6.15, 32.76], [3.56, 7.34, 31.47], [3.55, 5.25, 29.9], [3.54, 3.18, 49.55], [1.78, 4.21, 48.2], [1.77, 2.15, 46.85], [3.54, 3.17, 43.95], [1.77, 4.19, 42.6], [1.77, 2.15, 41.25], [3.54, 3.17, 38.36], [1.77, 4.19, 37.01], [1.77, 2.15, 35.66], [3.5, 3.17, 32.57], [1.77, 4.38, 31.39], [1.77, 2.14, 29.92], [1.77, 0.11, 49.55], [7.09, 1.14, 48.2], [1.77, 8.28, 46.85], [1.77, 0.11, 43.95], [7.08, 1.13, 42.6], [1.77, 8.28, 41.25], [1.77, 0.11, 38.36], [7.08, 1.13, 37.01], [1.77, 8.28, 35.66], [1.77, 0.17, 32.77], [7.0, 0.95, 31.45], [1.75, 8.21, 30.15], [1.77, 6.24, 49.55], [7.09, 7.27, 48.2], [7.08, 5.22, 46.85], [1.77, 6.24, 43.95], [7.08, 7.26, 42.6], [7.08, 5.21, 41.25], [1.77, 6.24, 38.36], [7.08, 7.26, 37.01], [7.08, 5.21, 35.66], [1.77, 6.2, 32.8], [7.05, 7.28, 31.47], [7.07, 5.25, 29.9]], "largest_force_eV_per_A": 0.07}, "notes_on_the_results": {"warnings": ["In the slab of TiS₂, the elements' potentials have shifted from the bulk's by amounts that differ by 0.29 eV, and their mean places its edges.", "The joined cell has next to no gap in r²SCAN, so the offsets depend on how the states there are filled."]}, "run_times": ["structure search with the learned potential PET-MAD and D3 (168 atoms): 430 s on 16 vCPUs (AMD EPYC).", "r²SCAN+rVV10 potentials and edges of a bulk crystal in our DFT code, 2 runs (3 to 24 atoms): 6 to 9 s each on 16 vCPUs (AMD EPYC, Intel Xeon).", "HSE06 band edges of a bulk crystal in our DFT code, 2 runs (3 to 24 atoms): 12 s each on 16 vCPUs (AMD EPYC, Intel Xeon).", "r²SCAN+rVV10 relaxation of a slab in our DFT code, 3 runs (72 to 168 atoms): 49 to 470 s each on 16 vCPUs (Intel Xeon).", "r²SCAN+rVV10 single point of a slab in our DFT code, 3 runs (72 to 168 atoms): 45 to 146 s each on 16 vCPUs (Intel Xeon)."]}